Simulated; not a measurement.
{"material": "Amm2 BaTiO₃(010) on P2₁/c LaTaO₄(100)", "family": "junctions of semiconductors and insulators", "design": {"substrate": "LaTaO4", "film": "BaTiO3 Amm2", "fit": 1}, "method": "One abrupt interface between two stoichiometric slabs in vacuum, at 0 K, with the film strained to the substrate. Indices are on the axes of each space group's standard setting. Each crystal was relaxed beforehand in r²SCAN+rVV10 in VASP. The learned potential PET-MAD ranked its faces and endings, and with D3 chose the arrangement, and but for magnetic metals and some other magnets set the film's thinning and inner displacements and each slab's far face, which DFT holds as they are. r²SCAN+rVV10 in our DFT code (PAW, 480 eV, dipole correction) relaxed up to 6 Å on each side of the interface, and the same atoms of each slab alone, for up to three pairs of endings. The values are those of the pair with the highest work of separation less the cost of its two cuts, which is the potential's less what the bare slabs gain in DFT. Band edges are those of the unstrained bulk crystals in HSE06, plus any spin–orbit shift from r²SCAN in VASP, lined up by the atoms' potentials in each slab's middle, and followed to the interface along any field there.", "check_against_measurements": {"summary": "The valence offsets were compared with published measurements on 103 pairs, whatever face was measured, and the conduction offsets on 40, many of them derived from measured gaps. They were 0.91 and 0.93 eV off (root mean square). Half of the valence offsets were within 0.38 eV, but 19 missed by over 1 eV, and the worst by 3.9 eV. Sorted afterwards, those with a face that is said to be made neutral by a partly filled plane, or with a warning of a field, did no better than predicting no change, and those with a gap of over 6 eV were about 1.2 eV off. The work and the dipole are unchecked. About a fifth of the library was added after this comparison: most of its magnets, ordered alloys and semimetals, every crystal of over 24 atoms, and those with Pr, Nd or a noble gas.", "properties": {"valence offset": {"bar": "missed, with a mean error in a change of 0.92 eV, against a bar of 0.35 and 1.76 for predicting no change", "least_change_taken_as_resolved": "0.95 eV"}, "conduction offset": {"bar": "missed, with a mean error in a change of 0.70 eV, against a bar of 0.35 and 1.42 for predicting no change", "least_change_taken_as_resolved": "0.95 eV"}}}, "warnings": ["Nothing tests how far the two crystals would react in time, or whether this interface could be grown. Other faces, endings or oxygen contents can give very different values."], "caution": "Some of these results are doubtful; see the notes after them.", "substrate": {"formula": "LaTaO4", "space_group": "P2_1/c", "lattice_lengths_A": [7.617, 5.561, 7.799], "face": "(100)", "cells_in_the_ending": 1, "outer_planes_before_relaxing": "La₂O₂, O₂ at 0.3 Å, Ta₂O₂ at 1.6 Å, O₂ at 2.5 Å", "on_the_relaxed_bare_face": "each element's outermost atom lies at a depth of 0.0 Å for O, 0.6 Å for La and 1.4 Å for Ta", "hse06_gap_eV": 5.0, "r2scan_rvv10_gap_without_spin_orbit_coupling_eV": 3.98, "spin_orbit_coupling_included": true, "bare_ionisation_energy_eV": 7.08, "bare_electron_affinity_eV": 2.08}, "film": {"formula": "BaTiO3", "space_group": "Amm2", "lattice_lengths_A": [3.972, 5.668, 5.683], "face": "(010)", "cells_in_the_ending": 1, "outer_planes_before_relaxing": "O, BaTiO at 1.4 Å, O₂ at 2.8 Å (the cut goes through a plane of O₂, and leaves it partly filled, with O)", "on_the_relaxed_bare_face": "each element's outermost atom lies at a depth of 0.0 Å for O, 1.1 Å for Ba and 1.3 Å for Ti", "note": "The lattice lengths are the unstrained crystal's, and the bare levels the strained film's.", "hse06_gap_eV": 3.52, "r2scan_rvv10_gap_without_spin_orbit_coupling_eV": 2.44, "spin_orbit_coupling_included": true, "bare_ionisation_energy_eV": 7.12, "bare_electron_affinity_eV": 3.6}, "fit": "2 cells of BaTiO₃(010) on 1 of LaTaO₄(100), with [001] along [010], in 43.4 Å² and 142 atoms; the film is strained by −1.8% and −2.1% in the plane and +1.2% along its normal", "values": {"valence_offset_eV": 0.22, "conduction_offset_eV": -1.27, "work_of_separation_J_per_m2": 1.34, "shortest_distance_across_A": 2.36, "interface_dipole_eV": 0.26, "alignment": "straddling (type I), with the lower conduction edge in BaTiO₃ and the higher valence edge in BaTiO₃"}, "standard_errors": {}, "definitions": {"valence_offset_eV": "The film's valence edge less the substrate's.", "conduction_offset_eV": "The film's conduction edge less the substrate's.", "work_of_separation_J_per_m2": "The energy to part the interface into two relaxed slabs, with the film still strained.", "shortest_distance_across_A": "The shortest distance between an atom of the substrate and one of the film.", "interface_dipole_eV": "How far joining raises the film's levels against the substrate's, from where a common vacuum level puts them."}, "search": ["the learned potential PET-MAD, with D3's dispersion, relaxed 32 placings, and has a work of separation of 1.46 J/m² for this one", "LaTaO₄ ends, before relaxing and in one cell of its face, in La₂O₂, O₂ at 0.3 Å, Ta₂O₂ at 1.6 Å, O₂ at 2.5 Å", "BaTiO₃ ends, before relaxing and in one cell of its face, in O, BaTiO at 1.4 Å, O₂ at 2.8 Å (the cut goes through a plane of O₂, and leaves it partly filled, with O)"], "other_endings": [], "bonding": "shortest distance across 2.36 Å (O–La, the film's atom first); contacts within 1.17 times their covalent radii and 0.7 Å of both atoms' shortest: O–La 4.6 per nm² at 2.36 Å, Ba–O 6.9 per nm² at 2.66–2.88 Å", "structure": {"cell_A": [[5.561, 0.0, 0.0], [0.0, 7.799, 0.0], [0.0, 0.0, 56.0]], "symbols": "O O La La O O Ta Ta O O O O O O O O Ta Ta O O La La O O O O La La O O Ta Ta O O O O O O O O Ta Ta O O La La O O O O La La O O Ta Ta O O O O O O O O Ta Ta O O La La O O O Ba Ti O O O Ba Ti O O O Ba Ti O O O Ba Ti O O O Ba Ti O O O Ba Ti O O O Ba Ti O O O Ba Ti O O O Ba Ti O O O Ba Ti O O O Ba Ti O O O Ba Ti O O O Ba Ti O O O Ba Ti O O", "substrate_atoms": 72, "positions_from_the_learned_potential_A": [[0.04, 1.83, 7.02], [2.74, 5.72, 7.02], [4.11, 3.58, 7.63], [4.24, 7.48, 7.64], [2.84, 1.55, 7.33], [5.5, 5.45, 7.33], [1.31, 1.71, 8.44], [1.47, 5.61, 8.45], [0.97, 7.57, 8.54], [1.81, 3.67, 8.54], [3.23, 6.16, 9.47], [5.11, 2.25, 9.47], [2.34, 1.47, 10.18], [0.44, 5.38, 10.18], [4.64, 0.03, 11.07], [3.71, 3.93, 11.07], [4.27, 5.82, 11.09], [4.07, 1.92, 11.09], [2.84, 6.1, 12.35], [5.51, 2.2, 12.35], [1.51, 4.0, 12.4], [1.27, 0.1, 12.4], [5.47, 5.78, 12.69], [2.87, 1.88, 12.69], [0.09, 0.25, 14.44], [2.69, 4.15, 14.44], [4.05, 2.03, 14.73], [4.29, 5.93, 14.73], [2.73, 7.74, 14.78], [0.06, 3.84, 14.78], [1.3, 0.18, 16.05], [1.48, 4.08, 16.05], [0.92, 6.01, 16.05], [1.86, 2.11, 16.05], [3.25, 4.61, 16.89], [5.09, 0.71, 16.89], [2.31, 7.71, 17.7], [0.47, 3.81, 17.7], [4.64, 6.32, 18.55], [3.7, 2.42, 18.55], [4.26, 4.35, 18.55], [4.08, 0.45, 18.55], [2.84, 4.59, 19.81], [5.51, 0.69, 19.81], [1.51, 2.49, 19.86], [1.27, 6.39, 19.86], [5.47, 4.27, 20.16], [2.87, 0.37, 20.16], [0.09, 6.54, 21.91], [2.69, 2.64, 21.91], [4.05, 0.52, 22.2], [4.29, 4.42, 22.2], [2.73, 6.23, 22.25], [0.06, 2.33, 22.25], [1.29, 6.49, 23.52], [1.48, 2.59, 23.52], [0.94, 4.5, 23.52], [1.86, 0.6, 23.5], [3.22, 3.04, 24.4], [5.13, 6.95, 24.4], [2.32, 6.24, 25.17], [0.45, 2.28, 25.13], [4.57, 4.72, 26.01], [3.78, 0.82, 26.06], [4.24, 2.74, 26.11], [4.1, 6.64, 26.12], [2.77, 2.92, 27.3], [0.05, 6.81, 27.26], [1.47, 0.87, 27.05], [1.31, 4.75, 27.05], [5.46, 2.71, 27.58], [2.96, 6.54, 27.66], [0.65, 0.87, 48.98], [4.84, 2.82, 47.93], [1.85, 0.87, 47.71], [2.22, 2.82, 47.82], [0.72, 0.87, 46.3], [3.56, 0.87, 46.39], [2.05, 2.81, 44.89], [4.74, 0.85, 44.94], [4.88, 2.83, 44.93], [3.51, 0.88, 43.51], [0.73, 0.88, 43.47], [4.82, 2.8, 42.05], [1.97, 0.82, 42.06], [2.1, 2.83, 42.06], [0.72, 0.88, 40.64], [3.51, 0.88, 40.6], [2.04, 2.8, 39.18], [4.75, 0.82, 39.19], [4.88, 2.83, 39.19], [3.51, 0.88, 37.77], [0.73, 0.88, 37.73], [4.82, 2.8, 36.32], [1.97, 0.82, 36.32], [2.1, 2.83, 36.32], [0.72, 0.87, 34.92], [3.48, 0.87, 34.81], [2.06, 2.8, 33.52], [4.76, 0.8, 33.43], [4.88, 2.83, 33.45], [3.63, 0.87, 31.91], [0.74, 0.89, 32.09], [4.92, 2.8, 30.21], [1.98, 0.83, 30.82], [2.25, 2.84, 30.65], [0.96, 0.84, 29.32], [0.65, 4.77, 48.98], [4.84, 6.72, 47.93], [1.85, 4.77, 47.71], [2.22, 6.72, 47.82], [0.72, 4.77, 46.3], [3.56, 4.77, 46.39], [2.05, 6.71, 44.89], [4.74, 4.75, 44.94], [4.88, 6.73, 44.93], [3.51, 4.78, 43.51], [0.73, 4.78, 43.47], [4.82, 6.7, 42.05], [1.97, 4.72, 42.06], [2.1, 6.73, 42.06], [0.72, 4.78, 40.64], [3.51, 4.78, 40.6], [2.04, 6.7, 39.18], [4.75, 4.72, 39.19], [4.88, 6.73, 39.19], [3.51, 4.78, 37.77], [0.73, 4.78, 37.73], [4.82, 6.7, 36.32], [1.97, 4.72, 36.32], [2.1, 6.73, 36.32], [0.72, 4.76, 34.92], [3.49, 4.77, 34.81], [2.05, 6.69, 33.52], [4.75, 4.72, 33.41], [4.89, 6.73, 33.47], [3.63, 4.78, 31.91], [0.75, 4.74, 32.09], [4.82, 6.73, 29.91], [1.96, 4.76, 30.8], [2.22, 6.72, 30.71], [0.86, 4.8, 29.33]], "relaxed_positions_A": [[0.04, 1.83, 7.02], [2.74, 5.72, 7.02], [4.11, 3.58, 7.63], [4.24, 7.48, 7.64], [2.84, 1.55, 7.33], [5.5, 5.45, 7.33], [1.31, 1.71, 8.44], [1.47, 5.61, 8.45], [0.97, 7.57, 8.54], [1.81, 3.67, 8.54], [3.23, 6.16, 9.47], [5.11, 2.25, 9.47], [2.34, 1.47, 10.18], [0.44, 5.38, 10.18], [4.64, 0.03, 11.07], [3.71, 3.93, 11.07], [4.27, 5.82, 11.09], [4.07, 1.92, 11.09], [2.84, 6.1, 12.35], [5.51, 2.2, 12.35], [1.51, 4.0, 12.4], [1.27, 0.1, 12.4], [5.47, 5.78, 12.69], [2.87, 1.88, 12.69], [0.09, 0.25, 14.44], [2.69, 4.15, 14.44], [4.05, 2.03, 14.73], [4.29, 5.93, 14.73], [2.73, 7.74, 14.78], [0.06, 3.84, 14.78], [1.3, 0.18, 16.05], [1.48, 4.08, 16.05], [0.92, 6.01, 16.05], [1.86, 2.11, 16.05], [3.25, 4.61, 16.89], [5.09, 0.71, 16.89], [2.31, 7.71, 17.7], [0.47, 3.81, 17.7], [4.64, 6.32, 18.55], [3.7, 2.42, 18.55], [4.26, 4.35, 18.55], [4.08, 0.45, 18.55], [2.84, 4.59, 19.81], [5.51, 0.69, 19.81], [1.51, 2.49, 19.86], [1.27, 6.39, 19.86], [5.47, 4.27, 20.16], [2.87, 0.37, 20.16], [0.09, 6.54, 21.91], [2.69, 2.64, 21.91], [4.05, 0.52, 22.2], [4.29, 4.42, 22.2], [2.73, 6.23, 22.25], [0.06, 2.33, 22.25], [1.29, 6.49, 23.51], [1.48, 2.58, 23.51], [0.94, 4.5, 23.55], [1.86, 0.6, 23.53], [3.22, 3.03, 24.4], [5.11, 6.94, 24.4], [2.3, 6.24, 25.18], [0.46, 2.28, 25.14], [4.57, 4.71, 26.01], [3.78, 0.81, 26.06], [4.24, 2.74, 26.1], [4.09, 6.63, 26.11], [2.78, 2.92, 27.31], [0.05, 6.81, 27.26], [1.47, 0.87, 27.02], [1.31, 4.74, 27.03], [5.47, 2.7, 27.58], [2.97, 6.53, 27.68], [0.66, 0.87, 48.98], [4.85, 2.82, 47.93], [1.86, 0.87, 47.72], [2.24, 2.82, 47.82], [0.73, 0.88, 46.31], [3.58, 0.87, 46.39], [2.06, 2.81, 44.89], [4.75, 0.85, 44.94], [4.9, 2.83, 44.94], [3.52, 0.88, 43.51], [0.74, 0.88, 43.47], [4.83, 2.8, 42.06], [1.99, 0.82, 42.06], [2.11, 2.83, 42.06], [0.74, 0.88, 40.64], [3.52, 0.88, 40.6], [2.05, 2.8, 39.19], [4.77, 0.82, 39.19], [4.9, 2.83, 39.19], [3.52, 0.88, 37.77], [0.74, 0.88, 37.74], [4.83, 2.8, 36.32], [1.99, 0.82, 36.32], [2.11, 2.83, 36.32], [0.73, 0.87, 34.93], [3.49, 0.87, 34.83], [2.07, 2.8, 33.52], [4.77, 0.82, 33.43], [4.89, 2.83, 33.47], [3.63, 0.87, 31.92], [0.74, 0.89, 32.1], [4.91, 2.8, 30.18], [1.97, 0.84, 30.83], [2.24, 2.83, 30.67], [0.97, 0.84, 29.32], [0.66, 4.77, 48.98], [4.85, 6.72, 47.93], [1.86, 4.77, 47.72], [2.24, 6.72, 47.82], [0.73, 4.77, 46.31], [3.58, 4.77, 46.39], [2.06, 6.71, 44.89], [4.75, 4.75, 44.94], [4.9, 6.73, 44.94], [3.52, 4.78, 43.51], [0.74, 4.78, 43.47], [4.83, 6.7, 42.06], [1.99, 4.72, 42.06], [2.11, 6.73, 42.06], [0.74, 4.78, 40.64], [3.52, 4.78, 40.6], [2.05, 6.7, 39.19], [4.77, 4.72, 39.19], [4.9, 6.73, 39.19], [3.52, 4.78, 37.77], [0.74, 4.78, 37.74], [4.83, 6.7, 36.32], [1.99, 4.72, 36.32], [2.11, 6.73, 36.32], [0.73, 4.77, 34.93], [3.49, 4.77, 34.83], [2.06, 6.7, 33.52], [4.76, 4.72, 33.41], [4.9, 6.73, 33.48], [3.63, 4.78, 31.92], [0.76, 4.74, 32.11], [4.82, 6.73, 29.89], [1.95, 4.77, 30.8], [2.22, 6.71, 30.73], [0.84, 4.8, 29.34]], "largest_force_eV_per_A": 0.043}, "notes_on_the_results": {"warnings": ["BaTiO₃'s bare levels, and so the dipole, are those of its partly filled plane, and may be far from a real surface's. So may the line-up, where the crystals hardly bond."]}, "run_times": ["structure search with the learned potential PET-MAD and D3 (142 atoms): 260 s on 16 vCPUs (Intel Xeon).", "r²SCAN+rVV10 potentials and edges of a bulk crystal in our DFT code, 2 runs (5 to 24 atoms): 8 to 17 s each on 16 vCPUs (AMD EPYC, Intel Xeon).", "HSE06 band edges of a bulk crystal in our DFT code (24 atoms): 14 s on 60 vCPUs (AMD EPYC).", "HSE06 band edges of a bulk crystal in our DFT code (5 atoms): 19 s on 16 vCPUs (Intel Xeon).", "r²SCAN+rVV10 relaxation of a slab in our DFT code, 3 runs (70 to 142 atoms): 41 to 267 s each on 16 vCPUs (AMD EPYC).", "r²SCAN+rVV10 single point of a slab in our DFT code, 3 runs (70 to 142 atoms): 32 to 277 s each on 16 vCPUs (AMD EPYC, Intel Xeon)."]}